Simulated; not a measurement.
{"series": "Thermal ALD from RuCp2 and AlCl3 and then H2", "what_changes": "the film or its face", "about": "These values are gathered from the members' own records, and the series may have further members that aren't given here. A pair of members is compared in the methods that have both. The methods disagree on it if two put it in opposite orders, each by more than any stated margin, and it's otherwise too close to tell if one is within that margin. Signs are counted likewise. A percentage is null where the mean size is within the margin. Agreement between methods doesn't show that they're right.", "quantities": [{"quantity": "the lowest temperature at which the film grows, limited or not, in K", "methods_and_checks": ["Our own mean-field simulations of thermal ALD on one face of the film, every 25 °C from 50 to 650 °C, with rate constants from plane-wave DFT: rev-vdW-DF2's structures and vibrations, and each functional's single points. Doses are 10 Pa of the precursor for 2 s and 100 Pa of each co-reactant for 10 s. optB88-vdW is close kin to rev-vdW-DF2, and RPBE has no dispersion, which can give a molecule a false barrier to landing. The model has only the film's own surface and buries free carbon only where a quantity says so, so it can miss the decomposition that ends a real window. It assumes that by-products never return, so that an uphill cycle can run, that a dose of Si or B limits itself, and that just one layer of a compound film can react in a cycle, and mixes freely. It also assumes that H and a co-reactant's own species don't crowd the precursor's, though in DFT's layers they do. Many windows rest on that, so a note gives rev-vdW-DF2's value with shared crowding where it differs. Each cycle has its own list of steps, whose choice can change a carbon-bearing precursor's growth hundreds of times, and decide whether there is any. A full layer can jam, since a step's products need their whole size in it, which can give a false lack of growth. Growth can be very sensitive to those sizes: making one residue 7% smaller cut one cycle's a hundredfold, and giving fragments that differ only in H their own sizes, in place of one, moved some onsets by over 200 K, in several functionals alike. Growth counts as the film's where it's near its composition, the precursor doesn't go on depositing with its residues, and no one foreign solid stays favoured, with over one atom a nm² of its foreign elements on the face, through all the doses (in unlimited growth, the precursor's) of the last cycle, or of most of the last ones where they swing. One usually is after some dose, so a real film may be impure. Growth doesn't count as self-limited where a longer dose of the precursor, or of a co-reactant with Al or Zn, was found to raise the deposit steeply, to several layers. All four functionals put every checked deposition from a halide, a carbonyl or RuO4 too far uphill, by about half of its enthalpy's mean size, so a lack of growth, or etching, may be false even where they agree. This model missed our pass mark against published processes (70% of each outcome right, and temperatures within 50 K, better than guessing their median and 75% in order). So did an earlier version, whose cases guided its changes. It ran at its own doses, on flat faces, and is fitted to no case, but wasn't built blind to any. Growth counted, self-limited or not, at any temperature that the paper tried, unless one foreign solid stayed favoured. The figures are rev-vdW-DF2's. Its new cases are too few for a pass. Of 6 processes that grew the metal, it grew it in 3, but all of those are just old cases with one more dose. In 6 that grew an oxide or a nitride, it grew no metal, but nothing else either. For 7 precursors, its temperatures of decomposition were a mean 219 K from the published ones (42% of the absolute temperature; +162 K with its sign), or 120 K (23%; +40 K) if their carbon can become graphite, against 85 K for guessing their median. Many of the published ones are only upper bounds, and one is disputed. On the old cases, which are no test of the changes, it grew the metal in 19 of the 24 that did (RPBE in 4, and rev-vdW-DF2 in 2 if every adsorbate crowds every other), and wrongly in 3 of the 11 that didn't. It was off by 78 K (16%; +58 K) in 18 lowest reported temperatures of growth, against 47 K for guessing, and by 267 K (50%; +255 K) in 8 of decomposition, or 126 K (24%; +37 K) with graphite, against 86 K. Temperatures outside 50 to 650 °C count as those ends, and without graphite 9 of the 15 precursors didn't decompose below 650 °C. Most of the processes that grew the metal burn the ligands of Ru, Rh or Ir, and none confirms the model's growth from a chloride, or of a silicide or an aluminide. The model also missed our pass mark on published processes for Co, Cu, Ni, Pt, W and four nitrides, with no silicide or aluminide among them. They were listed beforehand, but the model was then changed after runs on closely related cycles, and a few weren't calculated. In rev-vdW-DF2 it grew the metal in 13 of 15 that did (7 if every adsorbate crowds every other, and 4 in RPBE), though two of those were only a Cu precursor's own decomposition. The count stayed at 13 until more of nitrogen's steps were added, which made it 14, but that came after these results had been seen, so the gain is no test. It grew the metal in just 2 of 12 more that had been set aside as poorer tests. It grew a conducting nitride in 2 of 10 that did, and only from 450 °C. Of 28 that gave an oxide, another nitride or nothing, it wrongly grew the conductor in 11 (4 with that crowding), and nothing in 14. With O₂ or O₃ as the only co-reactant, all 12 processes of Co, Cu, Ni and W really gave oxides, but it gave the metal in 7. It was off by a mean 122 K (23% of the absolute temperature; +89 K with its sign) in 11 lowest reported temperatures of growth, most of all on the nitrides, against 79 K for guessing their median. In 11 temperatures of decomposition, many only bounds and none on Cu or Ni, it was off by 264 K (51%; +264 K), or 135 K (26%; +84 K) with graphite, against 66 K. Those figures count as 650 °C the 2 that didn't grow below that, and the 7 that didn't decompose (1 with graphite)."], "members": [{"member": "RuAl(100)", "note": "None up to 923 K in rev-vdW-DF2, optB88-vdW and RPBE. The cycles already deposit from 823 K in r²SCAN+rVV10 (solid C), and only the favouring of that solid keeps this from counting. How much of it would form wasn't calculated. The precursor's carbon has no sink in the model's main runs, so any that stays shuts the face, and limits the growth by assumption. A lack of deposition by the precursor alone, or a window's upper end, is therefore no sign that it's stable. In the other limit, if its carbon can also become graphite with no barrier, which may be too easy, the precursor alone first goes on depositing at 525 °C in rev-vdW-DF2. Only bare C atoms and chains become graphite, so any other fragments can jam the face, and delay that by over 100 K.", "r²SCAN+rVV10": 898.0}, {"member": "RuAl(110)", "note": "None up to 923 K in optB88-vdW and RPBE. With shared crowding, none. The cycles already deposit from 698 K in optB88-vdW (solid C), and only the favouring of that solid keeps this from counting. How much of it would form wasn't calculated. The precursor's carbon has no sink in the model's main runs, so any that stays shuts the face, and limits the growth by assumption. A lack of deposition by the precursor alone, or a window's upper end, is therefore no sign that it's stable. In the other limit, if its carbon can also become graphite with no barrier, which may be too easy, the precursor alone first goes on depositing at 250 °C in rev-vdW-DF2. Only bare C atoms and chains become graphite, so any other fragments can jam the face, and delay that by over 100 K. At 300 °C in optB88-vdW the cycles don't settle, but swing, and their mean is given. Such swings need the model's uniform layer, and may not be real.", "rev-vdW-DF2": 698.0, "r²SCAN+rVV10": 773.0}]}, {"quantity": "the lowest temperature at which one dose of the precursor by itself leaves a C atom a nm² in broken ligands, in K", "methods_and_checks": ["Our own mean-field simulations of thermal ALD on one face of the film, every 25 °C from 50 to 650 °C, with rate constants from plane-wave DFT: rev-vdW-DF2's structures and vibrations, and each functional's single points. Doses are 10 Pa of the precursor for 2 s and 100 Pa of each co-reactant for 10 s. optB88-vdW is close kin to rev-vdW-DF2, and RPBE has no dispersion, which can give a molecule a false barrier to landing. The model has only the film's own surface and buries free carbon only where a quantity says so, so it can miss the decomposition that ends a real window. It assumes that by-products never return, so that an uphill cycle can run, that a dose of Si or B limits itself, and that just one layer of a compound film can react in a cycle, and mixes freely. It also assumes that H and a co-reactant's own species don't crowd the precursor's, though in DFT's layers they do. Many windows rest on that, so a note gives rev-vdW-DF2's value with shared crowding where it differs. Each cycle has its own list of steps, whose choice can change a carbon-bearing precursor's growth hundreds of times, and decide whether there is any. A full layer can jam, since a step's products need their whole size in it, which can give a false lack of growth. Growth can be very sensitive to those sizes: making one residue 7% smaller cut one cycle's a hundredfold, and giving fragments that differ only in H their own sizes, in place of one, moved some onsets by over 200 K, in several functionals alike. Growth counts as the film's where it's near its composition, the precursor doesn't go on depositing with its residues, and no one foreign solid stays favoured, with over one atom a nm² of its foreign elements on the face, through all the doses (in unlimited growth, the precursor's) of the last cycle, or of most of the last ones where they swing. One usually is after some dose, so a real film may be impure. Growth doesn't count as self-limited where a longer dose of the precursor, or of a co-reactant with Al or Zn, was found to raise the deposit steeply, to several layers. All four functionals put every checked deposition from a halide, a carbonyl or RuO4 too far uphill, by about half of its enthalpy's mean size, so a lack of growth, or etching, may be false even where they agree. This model missed our pass mark against published processes (70% of each outcome right, and temperatures within 50 K, better than guessing their median and 75% in order). So did an earlier version, whose cases guided its changes. It ran at its own doses, on flat faces, and is fitted to no case, but wasn't built blind to any. Growth counted, self-limited or not, at any temperature that the paper tried, unless one foreign solid stayed favoured. The figures are rev-vdW-DF2's. Its new cases are too few for a pass. Of 6 processes that grew the metal, it grew it in 3, but all of those are just old cases with one more dose. In 6 that grew an oxide or a nitride, it grew no metal, but nothing else either. For 7 precursors, its temperatures of decomposition were a mean 219 K from the published ones (42% of the absolute temperature; +162 K with its sign), or 120 K (23%; +40 K) if their carbon can become graphite, against 85 K for guessing their median. Many of the published ones are only upper bounds, and one is disputed. On the old cases, which are no test of the changes, it grew the metal in 19 of the 24 that did (RPBE in 4, and rev-vdW-DF2 in 2 if every adsorbate crowds every other), and wrongly in 3 of the 11 that didn't. It was off by 78 K (16%; +58 K) in 18 lowest reported temperatures of growth, against 47 K for guessing, and by 267 K (50%; +255 K) in 8 of decomposition, or 126 K (24%; +37 K) with graphite, against 86 K. Temperatures outside 50 to 650 °C count as those ends, and without graphite 9 of the 15 precursors didn't decompose below 650 °C. Most of the processes that grew the metal burn the ligands of Ru, Rh or Ir, and none confirms the model's growth from a chloride, or of a silicide or an aluminide. The model also missed our pass mark on published processes for Co, Cu, Ni, Pt, W and four nitrides, with no silicide or aluminide among them. They were listed beforehand, but the model was then changed after runs on closely related cycles, and a few weren't calculated. In rev-vdW-DF2 it grew the metal in 13 of 15 that did (7 if every adsorbate crowds every other, and 4 in RPBE), though two of those were only a Cu precursor's own decomposition. The count stayed at 13 until more of nitrogen's steps were added, which made it 14, but that came after these results had been seen, so the gain is no test. It grew the metal in just 2 of 12 more that had been set aside as poorer tests. It grew a conducting nitride in 2 of 10 that did, and only from 450 °C. Of 28 that gave an oxide, another nitride or nothing, it wrongly grew the conductor in 11 (4 with that crowding), and nothing in 14. With O₂ or O₃ as the only co-reactant, all 12 processes of Co, Cu, Ni and W really gave oxides, but it gave the metal in 7. It was off by a mean 122 K (23% of the absolute temperature; +89 K with its sign) in 11 lowest reported temperatures of growth, most of all on the nitrides, against 79 K for guessing their median. In 11 temperatures of decomposition, many only bounds and none on Cu or Ni, it was off by 264 K (51%; +264 K), or 135 K (26%; +84 K) with graphite, against 66 K. Those figures count as 650 °C the 2 that didn't grow below that, and the 7 that didn't decompose (1 with graphite)."], "members": [{"member": "RuAl(100)", "note": "None up to 923 K in RPBE. The precursor's carbon has no sink in the model's main runs, so any that stays shuts the face, and limits the growth by assumption. A lack of deposition by the precursor alone, or a window's upper end, is therefore no sign that it's stable. In the other limit, if its carbon can also become graphite with no barrier, which may be too easy, the precursor alone first goes on depositing at 525 °C in rev-vdW-DF2. Only bare C atoms and chains become graphite, so any other fragments can jam the face, and delay that by over 100 K.", "rev-vdW-DF2": 723.0, "r²SCAN+rVV10": 748.0, "optB88-vdW": 623.0}, {"member": "RuAl(110)", "note": "None up to 923 K in RPBE. Perhaps lower in rev-vdW-DF2, r²SCAN+rVV10 and optB88-vdW. The precursor's carbon has no sink in the model's main runs, so any that stays shuts the face, and limits the growth by assumption. A lack of deposition by the precursor alone, or a window's upper end, is therefore no sign that it's stable. In the other limit, if its carbon can also become graphite with no barrier, which may be too easy, the precursor alone first goes on depositing at 250 °C in rev-vdW-DF2. Only bare C atoms and chains become graphite, so any other fragments can jam the face, and delay that by over 100 K.", "rev-vdW-DF2": 323.0, "r²SCAN+rVV10": 323.0, "optB88-vdW": 323.0}], "agreement": {"margin": 25.0, "all methods": {"on_each_member's_sign": {"agree": 2, "disagree": 0}, "on_each_pair's_order": {"agree": 1, "disagree": 0}}, "r²SCAN+rVV10 against rev-vdW-DF2": {"on_each_member's_sign": {"agree": 2, "disagree": 0}, "on_each_pair's_order": {"agree": 1, "disagree": 0}, "mean_difference": 12.5, "mean_absolute_difference_as_percent_of_the_mean_size": 2.4, "mean_absolute_difference_in_changes_between_members_as_percent_of_their_mean_size": 6.2}, "optB88-vdW against rev-vdW-DF2": {"on_each_member's_sign": {"agree": 2, "disagree": 0}, "on_each_pair's_order": {"agree": 1, "disagree": 0}, "mean_difference": -50.0, "mean_absolute_difference_as_percent_of_the_mean_size": 9.6, "mean_absolute_difference_in_changes_between_members_as_percent_of_their_mean_size": 25.0}}}, {"quantity": "the lowest temperature at which the precursor by itself goes on depositing if its carbon can also become graphite with no barrier, in K", "methods_and_checks": ["Our own mean-field simulations of thermal ALD on one face of the film, every 25 °C from 50 to 650 °C, with rate constants from plane-wave DFT: rev-vdW-DF2's structures and vibrations, and each functional's single points. Doses are 10 Pa of the precursor for 2 s and 100 Pa of each co-reactant for 10 s. optB88-vdW is close kin to rev-vdW-DF2, and RPBE has no dispersion, which can give a molecule a false barrier to landing. The model has only the film's own surface and buries free carbon only where a quantity says so, so it can miss the decomposition that ends a real window. It assumes that by-products never return, so that an uphill cycle can run, that a dose of Si or B limits itself, and that just one layer of a compound film can react in a cycle, and mixes freely. It also assumes that H and a co-reactant's own species don't crowd the precursor's, though in DFT's layers they do. Many windows rest on that, so a note gives rev-vdW-DF2's value with shared crowding where it differs. Each cycle has its own list of steps, whose choice can change a carbon-bearing precursor's growth hundreds of times, and decide whether there is any. A full layer can jam, since a step's products need their whole size in it, which can give a false lack of growth. Growth can be very sensitive to those sizes: making one residue 7% smaller cut one cycle's a hundredfold, and giving fragments that differ only in H their own sizes, in place of one, moved some onsets by over 200 K, in several functionals alike. Growth counts as the film's where it's near its composition, the precursor doesn't go on depositing with its residues, and no one foreign solid stays favoured, with over one atom a nm² of its foreign elements on the face, through all the doses (in unlimited growth, the precursor's) of the last cycle, or of most of the last ones where they swing. One usually is after some dose, so a real film may be impure. Growth doesn't count as self-limited where a longer dose of the precursor, or of a co-reactant with Al or Zn, was found to raise the deposit steeply, to several layers. All four functionals put every checked deposition from a halide, a carbonyl or RuO4 too far uphill, by about half of its enthalpy's mean size, so a lack of growth, or etching, may be false even where they agree. This model missed our pass mark against published processes (70% of each outcome right, and temperatures within 50 K, better than guessing their median and 75% in order). So did an earlier version, whose cases guided its changes. It ran at its own doses, on flat faces, and is fitted to no case, but wasn't built blind to any. Growth counted, self-limited or not, at any temperature that the paper tried, unless one foreign solid stayed favoured. The figures are rev-vdW-DF2's. Its new cases are too few for a pass. Of 6 processes that grew the metal, it grew it in 3, but all of those are just old cases with one more dose. In 6 that grew an oxide or a nitride, it grew no metal, but nothing else either. For 7 precursors, its temperatures of decomposition were a mean 219 K from the published ones (42% of the absolute temperature; +162 K with its sign), or 120 K (23%; +40 K) if their carbon can become graphite, against 85 K for guessing their median. Many of the published ones are only upper bounds, and one is disputed. On the old cases, which are no test of the changes, it grew the metal in 19 of the 24 that did (RPBE in 4, and rev-vdW-DF2 in 2 if every adsorbate crowds every other), and wrongly in 3 of the 11 that didn't. It was off by 78 K (16%; +58 K) in 18 lowest reported temperatures of growth, against 47 K for guessing, and by 267 K (50%; +255 K) in 8 of decomposition, or 126 K (24%; +37 K) with graphite, against 86 K. Temperatures outside 50 to 650 °C count as those ends, and without graphite 9 of the 15 precursors didn't decompose below 650 °C. Most of the processes that grew the metal burn the ligands of Ru, Rh or Ir, and none confirms the model's growth from a chloride, or of a silicide or an aluminide. The model also missed our pass mark on published processes for Co, Cu, Ni, Pt, W and four nitrides, with no silicide or aluminide among them. They were listed beforehand, but the model was then changed after runs on closely related cycles, and a few weren't calculated. In rev-vdW-DF2 it grew the metal in 13 of 15 that did (7 if every adsorbate crowds every other, and 4 in RPBE), though two of those were only a Cu precursor's own decomposition. The count stayed at 13 until more of nitrogen's steps were added, which made it 14, but that came after these results had been seen, so the gain is no test. It grew the metal in just 2 of 12 more that had been set aside as poorer tests. It grew a conducting nitride in 2 of 10 that did, and only from 450 °C. Of 28 that gave an oxide, another nitride or nothing, it wrongly grew the conductor in 11 (4 with that crowding), and nothing in 14. With O₂ or O₃ as the only co-reactant, all 12 processes of Co, Cu, Ni and W really gave oxides, but it gave the metal in 7. It was off by a mean 122 K (23% of the absolute temperature; +89 K with its sign) in 11 lowest reported temperatures of growth, most of all on the nitrides, against 79 K for guessing their median. In 11 temperatures of decomposition, many only bounds and none on Cu or Ni, it was off by 264 K (51%; +264 K), or 135 K (26%; +84 K) with graphite, against 66 K. Those figures count as 650 °C the 2 that didn't grow below that, and the 7 that didn't decompose (1 with graphite)."], "members": [{"member": "RuAl(100)", "note": "No temperature can be given in RPBE. The precursor's carbon has no sink in the model's main runs, so any that stays shuts the face, and limits the growth by assumption. A lack of deposition by the precursor alone, or a window's upper end, is therefore no sign that it's stable. In the other limit, if its carbon can also become graphite with no barrier, which may be too easy, the precursor alone first goes on depositing at 525 °C in rev-vdW-DF2. Only bare C atoms and chains become graphite, so any other fragments can jam the face, and delay that by over 100 K.", "rev-vdW-DF2": 798.0, "r²SCAN+rVV10": 848.0, "optB88-vdW": 748.0}, {"member": "RuAl(110)", "note": "No temperature can be given in RPBE. The precursor's carbon has no sink in the model's main runs, so any that stays shuts the face, and limits the growth by assumption. A lack of deposition by the precursor alone, or a window's upper end, is therefore no sign that it's stable. In the other limit, if its carbon can also become graphite with no barrier, which may be too easy, the precursor alone first goes on depositing at 250 °C in rev-vdW-DF2. Only bare C atoms and chains become graphite, so any other fragments can jam the face, and delay that by over 100 K.", "rev-vdW-DF2": 523.0, "r²SCAN+rVV10": 548.0, "optB88-vdW": 548.0}], "agreement": {"margin": 25.0, "all methods": {"on_each_member's_sign": {"agree": 2, "disagree": 0}, "on_each_pair's_order": {"agree": 1, "disagree": 0}}, "r²SCAN+rVV10 against rev-vdW-DF2": {"on_each_member's_sign": {"agree": 2, "disagree": 0}, "on_each_pair's_order": {"agree": 1, "disagree": 0}, "mean_difference": 37.5, "mean_absolute_difference_as_percent_of_the_mean_size": 5.7, "mean_absolute_difference_in_changes_between_members_as_percent_of_their_mean_size": 9.1}, "optB88-vdW against rev-vdW-DF2": {"on_each_member's_sign": {"agree": 2, "disagree": 0}, "on_each_pair's_order": {"agree": 1, "disagree": 0}, "mean_difference": -12.5, "mean_absolute_difference_as_percent_of_the_mean_size": 5.7, "mean_absolute_difference_in_changes_between_members_as_percent_of_their_mean_size": 27.3}}}, {"quantity": "the width of the film's window of self-limited growth up to 400 °C, in K (25 for each temperature in it)", "methods_and_checks": ["Our own mean-field simulations of thermal ALD on one face of the film, every 25 °C from 50 to 650 °C, with rate constants from plane-wave DFT: rev-vdW-DF2's structures and vibrations, and each functional's single points. Doses are 10 Pa of the precursor for 2 s and 100 Pa of each co-reactant for 10 s. optB88-vdW is close kin to rev-vdW-DF2, and RPBE has no dispersion, which can give a molecule a false barrier to landing. The model has only the film's own surface and buries free carbon only where a quantity says so, so it can miss the decomposition that ends a real window. It assumes that by-products never return, so that an uphill cycle can run, that a dose of Si or B limits itself, and that just one layer of a compound film can react in a cycle, and mixes freely. It also assumes that H and a co-reactant's own species don't crowd the precursor's, though in DFT's layers they do. Many windows rest on that, so a note gives rev-vdW-DF2's value with shared crowding where it differs. Each cycle has its own list of steps, whose choice can change a carbon-bearing precursor's growth hundreds of times, and decide whether there is any. A full layer can jam, since a step's products need their whole size in it, which can give a false lack of growth. Growth can be very sensitive to those sizes: making one residue 7% smaller cut one cycle's a hundredfold, and giving fragments that differ only in H their own sizes, in place of one, moved some onsets by over 200 K, in several functionals alike. Growth counts as the film's where it's near its composition, the precursor doesn't go on depositing with its residues, and no one foreign solid stays favoured, with over one atom a nm² of its foreign elements on the face, through all the doses (in unlimited growth, the precursor's) of the last cycle, or of most of the last ones where they swing. One usually is after some dose, so a real film may be impure. Growth doesn't count as self-limited where a longer dose of the precursor, or of a co-reactant with Al or Zn, was found to raise the deposit steeply, to several layers. All four functionals put every checked deposition from a halide, a carbonyl or RuO4 too far uphill, by about half of its enthalpy's mean size, so a lack of growth, or etching, may be false even where they agree. This model missed our pass mark against published processes (70% of each outcome right, and temperatures within 50 K, better than guessing their median and 75% in order). So did an earlier version, whose cases guided its changes. It ran at its own doses, on flat faces, and is fitted to no case, but wasn't built blind to any. Growth counted, self-limited or not, at any temperature that the paper tried, unless one foreign solid stayed favoured. The figures are rev-vdW-DF2's. Its new cases are too few for a pass. Of 6 processes that grew the metal, it grew it in 3, but all of those are just old cases with one more dose. In 6 that grew an oxide or a nitride, it grew no metal, but nothing else either. For 7 precursors, its temperatures of decomposition were a mean 219 K from the published ones (42% of the absolute temperature; +162 K with its sign), or 120 K (23%; +40 K) if their carbon can become graphite, against 85 K for guessing their median. Many of the published ones are only upper bounds, and one is disputed. On the old cases, which are no test of the changes, it grew the metal in 19 of the 24 that did (RPBE in 4, and rev-vdW-DF2 in 2 if every adsorbate crowds every other), and wrongly in 3 of the 11 that didn't. It was off by 78 K (16%; +58 K) in 18 lowest reported temperatures of growth, against 47 K for guessing, and by 267 K (50%; +255 K) in 8 of decomposition, or 126 K (24%; +37 K) with graphite, against 86 K. Temperatures outside 50 to 650 °C count as those ends, and without graphite 9 of the 15 precursors didn't decompose below 650 °C. Most of the processes that grew the metal burn the ligands of Ru, Rh or Ir, and none confirms the model's growth from a chloride, or of a silicide or an aluminide. The model also missed our pass mark on published processes for Co, Cu, Ni, Pt, W and four nitrides, with no silicide or aluminide among them. They were listed beforehand, but the model was then changed after runs on closely related cycles, and a few weren't calculated. In rev-vdW-DF2 it grew the metal in 13 of 15 that did (7 if every adsorbate crowds every other, and 4 in RPBE), though two of those were only a Cu precursor's own decomposition. The count stayed at 13 until more of nitrogen's steps were added, which made it 14, but that came after these results had been seen, so the gain is no test. It grew the metal in just 2 of 12 more that had been set aside as poorer tests. It grew a conducting nitride in 2 of 10 that did, and only from 450 °C. Of 28 that gave an oxide, another nitride or nothing, it wrongly grew the conductor in 11 (4 with that crowding), and nothing in 14. With O₂ or O₃ as the only co-reactant, all 12 processes of Co, Cu, Ni and W really gave oxides, but it gave the metal in 7. It was off by a mean 122 K (23% of the absolute temperature; +89 K with its sign) in 11 lowest reported temperatures of growth, most of all on the nitrides, against 79 K for guessing their median. In 11 temperatures of decomposition, many only bounds and none on Cu or Ni, it was off by 264 K (51%; +264 K), or 135 K (26%; +84 K) with graphite, against 66 K. Those figures count as 650 °C the 2 that didn't grow below that, and the 7 that didn't decompose (1 with graphite)."], "members": [{"member": "RuAl(100)", "note": "The precursor's carbon has no sink in the model's main runs, so any that stays shuts the face, and limits the growth by assumption. A lack of deposition by the precursor alone, or a window's upper end, is therefore no sign that it's stable. In the other limit, if its carbon can also become graphite with no barrier, which may be too easy, the precursor alone first goes on depositing at 525 °C in rev-vdW-DF2. Only bare C atoms and chains become graphite, so any other fragments can jam the face, and delay that by over 100 K.", "rev-vdW-DF2": 0.0, "r²SCAN+rVV10": 0.0, "optB88-vdW": 0.0, "RPBE": 0.0}, {"member": "RuAl(110)", "note": "The precursor's carbon has no sink in the model's main runs, so any that stays shuts the face, and limits the growth by assumption. A lack of deposition by the precursor alone, or a window's upper end, is therefore no sign that it's stable. In the other limit, if its carbon can also become graphite with no barrier, which may be too easy, the precursor alone first goes on depositing at 250 °C in rev-vdW-DF2. Only bare C atoms and chains become graphite, so any other fragments can jam the face, and delay that by over 100 K. At 300 °C in optB88-vdW the cycles don't settle, but swing, and their mean is given. Such swings need the model's uniform layer, and may not be real.", "rev-vdW-DF2": 0.0, "r²SCAN+rVV10": 0.0, "optB88-vdW": 0.0, "RPBE": 0.0}], "agreement": {"margin": 25.0, "all methods but RPBE": {"on_each_member's_sign": {"agree": 0, "disagree": 0, "too_close_to_tell": 2}, "on_each_pair's_order": {"agree": 0, "disagree": 0, "too_close_to_tell": 1}}, "all methods": {"on_each_member's_sign": {"agree": 0, "disagree": 0, "too_close_to_tell": 2}, "on_each_pair's_order": {"agree": 0, "disagree": 0, "too_close_to_tell": 1}}, "r²SCAN+rVV10 against rev-vdW-DF2": {"on_each_member's_sign": {"agree": 0, "disagree": 0, "too_close_to_tell": 2}, "on_each_pair's_order": {"agree": 0, "disagree": 0, "too_close_to_tell": 1}, "mean_difference": 0.0, "mean_absolute_difference_as_percent_of_the_mean_size": null, "mean_absolute_difference_in_changes_between_members_as_percent_of_their_mean_size": null}, "optB88-vdW against rev-vdW-DF2": {"on_each_member's_sign": {"agree": 0, "disagree": 0, "too_close_to_tell": 2}, "on_each_pair's_order": {"agree": 0, "disagree": 0, "too_close_to_tell": 1}, "mean_difference": 0.0, "mean_absolute_difference_as_percent_of_the_mean_size": null, "mean_absolute_difference_in_changes_between_members_as_percent_of_their_mean_size": null}, "RPBE against rev-vdW-DF2": {"on_each_member's_sign": {"agree": 0, "disagree": 0, "too_close_to_tell": 2}, "on_each_pair's_order": {"agree": 0, "disagree": 0, "too_close_to_tell": 1}, "mean_difference": 0.0, "mean_absolute_difference_as_percent_of_the_mean_size": null, "mean_absolute_difference_in_changes_between_members_as_percent_of_their_mean_size": null}}}]}